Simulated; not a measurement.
{"series": "Core-level shifts of In in zinc-blende ZnSe", "what_changes": "its site, its partner and the charge", "about": "These values are gathered from the members' own records, and the series may have further members that aren't given here. A pair of members is compared in the methods that have both. The methods disagree on it if two put it in opposite orders, each by more than any stated margin, and it's otherwise too close to tell if one is within that margin. Signs are counted likewise. A percentage is null where the mean size is within the margin. Agreement between methods doesn't show that they're right.", "quantities": [{"quantity": "its In 3d shift, against the line of In_Zn(+1) in the same crystal, in eV", "methods_and_checks": ["Each is a ΔSCF shift in VASP, with a whole core hole, on r²SCAN's structure in a cell of 216 sites, and is positive for a higher binding energy. A small v is a vacancy. This method missed its lab check: r²SCAN's shifts of hosts' atoms were a mean 56% off those measured for the same bonds at surfaces, at interfaces and in films, mostly too large at charged defects and too small at neutral ones, and its shifts of guests were 89% off. That of Si–H in silicon had the wrong sign, and no metal's line was checked."], "members": [{"member": "Al_Zn–In_Zn(0)", "note": "The In has 4 Se at 2.67 to 3.35 Å, 1 Al at 2.76 Å and 2 Zn at 3.23 Å.", "r²SCAN": -1.55, "HSE06": -1.57, "PBEsol": -1.43}, {"member": "Cl_Se–In_Zn(0)", "note": "The In has 3 Se at 2.72 to 3.08 Å, 1 Zn at 2.74 Å and 1 Cl at 2.94 Å.", "r²SCAN": -1.25, "HSE06": -1.26, "PBEsol": -1.17}, {"member": "In_Zn–H_i(0)", "note": "The In has 1 H at 1.81 Å and 4 Se at 2.63 to 2.84 Å.", "r²SCAN": -1.05, "HSE06": -1.06, "PBEsol": -0.99}, {"member": "In_Zn–Li_Zn(0)", "note": "The In has 4 Se at 2.55 to 2.60 Å.", "r²SCAN": -0.37, "HSE06": -0.38, "PBEsol": -0.35}, {"member": "In_Zn–N_Se(0)", "note": "The In has 1 N at 2.12 Å and 3 Se at 2.64 to 2.65 Å.", "r²SCAN": -0.59, "HSE06": -0.6, "PBEsol": -0.54}, {"member": "In_Zn–v_Se(+1)", "note": "The In has 3 Se at 2.83 to 2.84 Å and 3 Zn at 3.55 to 3.62 Å.", "r²SCAN": -0.74, "HSE06": -0.73, "PBEsol": -0.69}, {"member": "In_Zn–v_Se(-1)", "note": "The In has 3 Zn at 2.73 to 3.24 Å and 3 Se at 2.79 to 3.05 Å.", "r²SCAN": -1.45, "HSE06": -1.46, "PBEsol": -1.35}, {"member": "In_Zn–v_Zn(-1)", "note": "The In has 4 Se at 2.53 to 2.62 Å.", "r²SCAN": -0.78, "HSE06": -0.8, "PBEsol": -0.73}], "agreement": {"margin": 0.1, "all methods": {"on_each_member's_sign": {"agree": 8, "disagree": 0}, "on_each_pair's_order": {"agree": 26, "disagree": 0, "too_close_to_tell": 2}}, "HSE06 against r²SCAN": {"on_each_member's_sign": {"agree": 8, "disagree": 0}, "on_each_pair's_order": {"agree": 26, "disagree": 0, "too_close_to_tell": 2}, "mean_difference": -0.01, "mean_absolute_difference_as_percent_of_the_mean_size": 1.3, "mean_absolute_difference_in_changes_between_members_as_percent_of_their_mean_size": 1.8}, "PBEsol against r²SCAN": {"on_each_member's_sign": {"agree": 8, "disagree": 0}, "on_each_pair's_order": {"agree": 26, "disagree": 0, "too_close_to_tell": 2}, "mean_difference": 0.0663, "mean_absolute_difference_as_percent_of_the_mean_size": 6.8, "mean_absolute_difference_in_changes_between_members_as_percent_of_their_mean_size": 7.3}}}]}